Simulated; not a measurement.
{"material": "Ia-3 La₂O₃(110) on Fd-3m Si(110)", "family": "junctions of semiconductors and insulators", "design": {"substrate": "Si", "film": "La2O3 Ia-3", "fit": 1}, "method": "One abrupt interface between two stoichiometric slabs in vacuum, at 0 K, with the film strained to the substrate. Indices are on the axes of each space group's standard setting. Each crystal was relaxed beforehand in r²SCAN+rVV10 in VASP. The learned potential PET-MAD ranked its faces and endings, and with D3 chose the arrangement, and but for magnetic metals and some other magnets set the film's thinning and inner displacements and each slab's far face, which DFT holds as they are. r²SCAN+rVV10 in our DFT code (PAW, 480 eV, dipole correction) relaxed up to 6 Å on each side of the interface, and the same atoms of each slab alone, for up to three pairs of endings. The values are those of the pair with the highest work of separation less the cost of its two cuts, which is the potential's less what the bare slabs gain in DFT. Band edges are those of the unstrained bulk crystals in HSE06, plus any spin–orbit shift from r²SCAN in VASP, lined up by the atoms' potentials in each slab's middle, and followed to the interface along any field there.", "check_against_measurements": {"summary": "The valence offsets were compared with published measurements on 103 pairs, whatever face was measured, and the conduction offsets on 40, many of them derived from measured gaps. They were 0.91 and 0.93 eV off (root mean square). Half of the valence offsets were within 0.38 eV, but 19 missed by over 1 eV, and the worst by 3.9 eV. Sorted afterwards, those with a face that is said to be made neutral by a partly filled plane, or with a warning of a field, did no better than predicting no change, and those with a gap of over 6 eV were about 1.2 eV off. The work and the dipole are unchecked. About a fifth of the library was added after this comparison: most of its magnets, ordered alloys and semimetals, every crystal of over 24 atoms, and those with Pr, Nd or a noble gas.", "properties": {"valence offset": {"bar": "missed, with a mean error in a change of 0.92 eV, against a bar of 0.35 and 1.76 for predicting no change", "least_change_taken_as_resolved": "0.95 eV"}, "conduction offset": {"bar": "missed, with a mean error in a change of 0.70 eV, against a bar of 0.35 and 1.42 for predicting no change", "least_change_taken_as_resolved": "0.95 eV"}}}, "known_limit": "Our DFT code often warns that a k-mesh, which is shifted off Γ, lacks the crystal's symmetry. For 107 bulk crystals with that warning, the HSE06 gaps were within 0.1 eV of VASP's. Its effect on the slabs is untested.", "warnings": ["Only those faces of La₂O₃ that have small cells were tried, so it may have one of lower energy.", "Nothing tests how far the two crystals would react in time, or whether this interface could be grown. Other faces, endings or oxygen contents can give very different values."], "caution": "Some of these results are doubtful; see the notes after them.", "substrate": {"formula": "Si", "space_group": "Fd-3m", "lattice_lengths_A": [5.431, 5.431, 5.431], "face": "(110)", "cells_in_the_ending": 1, "outer_planes_before_relaxing": "Si₂, Si₂ at 1.9 Å", "hse06_gap_eV": 1.12, "r2scan_rvv10_gap_without_spin_orbit_coupling_eV": 0.72, "spin_orbit_coupling_included": false, "bare_ionisation_energy_eV": 5.53, "bare_electron_affinity_eV": 4.42}, "film": {"formula": "La2O3", "space_group": "Ia-3", "lattice_lengths_A": [11.335, 11.335, 11.335], "face": "(110)", "cells_in_the_ending": 1, "outer_planes_before_relaxing": "La₃O₄, LaO₂ at 0.4 Å, LaO₃ at 2.0 Å, La₃O₃ at 2.4 Å", "on_the_relaxed_bare_face": "each element's outermost atom lies at a depth of 0.0 Å for La and 0.1 Å for O", "note": "The lattice lengths are the unstrained crystal's, and the bare levels the strained film's.", "hse06_gap_eV": 4.91, "r2scan_rvv10_gap_without_spin_orbit_coupling_eV": 3.78, "spin_orbit_coupling_included": true, "bare_ionisation_energy_eV": 4.98, "bare_electron_affinity_eV": 0.07}, "fit": "1 cell of La₂O₃(110) on 4 of Si(110), with [1-11] along [1-1-1], in 83.4 Å² and 204 atoms; the film is strained by −4.2% and −4.2% in the plane and +4.7% along its normal", "values": {"valence_offset_eV": -3.2, "conduction_offset_eV": 0.6, "work_of_separation_J_per_m2": 1.95, "shortest_distance_across_A": 1.7, "interface_dipole_eV": -3.75, "alignment": "straddling (type I), with the lower conduction edge in Si and the higher valence edge in Si"}, "standard_errors": {"work_of_separation_J_per_m2": 0.04, "valence_offset_eV": 0.19, "conduction_offset_eV": 0.19, "interface_dipole_eV": 0.26, "shortest_distance_across_A": 0.02}, "definitions": {"valence_offset_eV": "The film's valence edge less the substrate's.", "conduction_offset_eV": "The film's conduction edge less the substrate's.", "work_of_separation_J_per_m2": "The energy to part the interface into two relaxed slabs, with the film still strained.", "shortest_distance_across_A": "The shortest distance between an atom of the substrate and one of the film.", "interface_dipole_eV": "How far joining raises the film's levels against the substrate's, from where a common vacuum level puts them.", "standard_errors": "Rough allowances for tied endings, a field in a slab, charge in r²SCAN's bands or a semimetal's gap on the k-mesh. They aren't statistical, and leave out the method's own error."}, "search": ["the learned potential PET-MAD, with D3's dispersion, relaxed 32 placings of 2 pairs of endings, and has a work of separation of 1.94 J/m² for this one", "Si ends, before relaxing and in one cell of its face, in Si₂, Si₂ at 1.9 Å", "La₂O₃ ends, before relaxing and in one cell of its face, in La₃O₄, LaO₂ at 0.4 Å, LaO₃ at 2.0 Å, La₃O₃ at 2.4 Å", "the far face of Si, away from the interface, is capped with hydrogen, which the count of atoms includes"], "other_endings": ["in the same DFT with La₂O₃ ending in LaO₃, La₃O₃ at 0.4 Å, La₃O₄ at 2.2 Å, LaO₂ at 2.5 Å, which ranks 0.07 J/m² behind: valence offset −2.81 eV, conduction offset +0.98 eV, dipole −3.22 eV and work of separation 1.87 J/m², with a bare ionisation energy of 5.12 eV for La₂O₃ and O–Si nearest across (its joined cell's furthest atom, of O, moved 0.58 Å; less sure, for states deep in a bare slab's gap)", "another pair of endings ties with the first, in this ranking or in the potential's alone, so its values could have come first"], "bonding": "shortest distance across 1.70 Å (O–Si, the film's atom first); contacts within 1.17 times their covalent radii and 0.7 Å of both atoms' shortest: O–Si 4.8 per nm² at 1.70–1.72 Å, La–Si 4.8 per nm² at 2.98–3.06 Å", "structure": {"cell_A": [[7.681, 5.431, 0.0], [-7.681, 5.431, 0.0], [0.0, 0.0, 57.6]], "symbols": "Si Si Si Si Si Si Si Si Si Si Si Si Si Si Si Si Si Si Si Si Si Si Si Si H H Si Si Si Si Si Si Si Si Si Si Si Si Si Si Si Si Si Si Si Si Si Si Si Si H H Si Si Si Si Si Si Si Si Si Si Si Si Si Si Si Si Si Si Si Si Si Si Si Si H H Si Si Si Si Si Si Si Si Si Si Si Si Si Si Si Si Si Si Si Si Si Si Si Si H H O La O O La La O O La O La O O O La La O O O La O La O O La La O O La O La O O O La La O O O La O La O O La La O O La O La O O O La La O O O La O La O O La La O O La O La O O O La La O O O La O La O O La La O O La O La O O O La La O O O La", "substrate_atoms": 104, "positions_from_the_learned_potential_A": [[-3.83, 6.79, 8.44], [-1.91, 5.45, 8.44], [-1.91, 9.51, 10.34], [3.85, 2.72, 10.34], [-3.84, 6.79, 12.25], [-1.92, 5.44, 12.25], [-1.92, 9.5, 14.17], [-3.84, 8.15, 14.17], [-3.84, 6.79, 16.09], [-1.92, 5.43, 16.09], [5.76, 4.07, 18.01], [3.84, 2.72, 18.01], [-3.84, 6.79, 19.93], [-1.92, 5.43, 19.93], [-1.92, 9.5, 21.85], [-3.84, 8.15, 21.85], [-3.84, 6.79, 23.77], [-1.92, 5.43, 23.77], [5.76, 4.09, 25.73], [3.84, 2.75, 25.62], [-3.87, 6.79, 27.45], [-1.93, 5.49, 27.55], [-1.87, 9.2, 29.48], [-3.85, 8.0, 29.38], [-3.83, 7.65, 7.23], [-1.91, 4.58, 7.22], [0.01, 1.35, 8.44], [-5.75, 5.45, 8.44], [1.93, 4.08, 10.34], [0.01, 2.72, 10.34], [0.0, 1.36, 12.25], [-5.76, 5.44, 12.25], [1.92, 4.07, 14.17], [-0.0, 2.72, 14.17], [-0.0, 1.36, 16.09], [-5.76, 5.43, 16.09], [1.92, 4.07, 18.01], [-0.0, 2.72, 18.01], [0.0, 1.36, 19.93], [-5.76, 5.43, 19.93], [1.92, 4.07, 21.85], [0.0, 2.72, 21.85], [0.0, 1.36, 23.77], [-5.76, 5.43, 23.77], [1.91, 4.08, 25.7], [-0.01, 2.71, 25.69], [-0.06, 1.39, 27.64], [-5.79, 5.48, 27.62], [1.9, 3.85, 29.46], [-0.16, 2.73, 29.57], [0.01, 2.22, 7.23], [-5.75, 4.58, 7.22], [0.01, 6.79, 8.44], [1.93, 5.45, 8.44], [-5.75, 4.08, 10.34], [0.01, 8.15, 10.34], [0.0, 6.79, 12.25], [1.92, 5.44, 12.25], [1.92, 9.5, 14.17], [-0.0, 8.15, 14.17], [0.0, 6.79, 16.09], [1.92, 5.43, 16.09], [-5.76, 4.07, 18.01], [-0.0, 8.15, 18.01], [0.0, 6.79, 19.93], [1.92, 5.43, 19.93], [1.92, 9.5, 21.85], [0.0, 8.15, 21.85], [0.0, 6.79, 23.77], [1.92, 5.43, 23.77], [-5.77, 4.08, 25.71], [-0.0, 8.16, 25.65], [0.03, 6.76, 27.51], [1.93, 5.4, 27.64], [1.95, 9.42, 29.47], [0.1, 8.03, 29.43], [0.01, 7.65, 7.23], [1.93, 4.58, 7.22], [3.85, 6.79, 8.44], [5.77, 5.45, 8.44], [-1.91, 4.08, 10.34], [-3.83, 2.72, 10.34], [3.84, 6.79, 12.25], [5.76, 5.44, 12.25], [-1.92, 4.07, 14.17], [3.84, 8.15, 14.17], [3.84, 6.79, 16.09], [5.76, 5.43, 16.09], [-1.92, 4.07, 18.01], [-3.84, 2.72, 18.01], [3.84, 6.79, 19.93], [5.76, 5.43, 19.93], [-1.92, 4.07, 21.85], [-3.84, 2.72, 21.85], [3.84, 6.79, 23.77], [5.76, 5.43, 23.77], [-1.92, 4.06, 25.69], [3.83, 8.13, 25.71], [3.85, 6.78, 27.64], [5.76, 5.4, 27.71], [-1.98, 4.16, 29.47], [-3.8, 2.74, 29.55], [3.85, 7.65, 7.23], [5.77, 4.58, 7.22], [-3.8, 4.63, 50.35], [-1.61, 8.98, 50.38], [0.18, 10.43, 50.3], [-0.05, 4.25, 50.18], [2.01, 8.78, 50.09], [2.0, 3.5, 50.1], [-3.62, 7.92, 50.18], [3.69, 7.12, 49.86], [-2.08, 3.24, 49.89], [-0.05, 7.53, 49.78], [-3.88, 6.13, 48.56], [2.13, 4.82, 48.26], [5.73, 4.38, 48.25], [1.75, 2.02, 48.37], [0.1, 0.35, 48.1], [0.01, 5.84, 48.16], [-1.59, 1.96, 47.94], [-5.55, 4.38, 48.0], [-2.05, 4.79, 48.02], [4.06, 6.09, 47.8], [0.06, 7.41, 46.32], [2.13, 3.26, 46.29], [-3.63, 7.13, 46.29], [3.76, 7.64, 46.05], [-1.88, 3.39, 46.02], [-1.86, 8.77, 46.04], [0.19, 4.5, 45.99], [-0.09, 10.42, 45.8], [1.82, 8.88, 45.76], [3.87, 4.69, 45.72], [-0.09, 6.07, 44.22], [-1.69, 1.9, 44.09], [1.85, 2.35, 44.08], [-2.14, 4.76, 44.07], [-3.78, 6.44, 43.95], [3.9, 6.31, 43.94], [-5.41, 4.77, 43.82], [-1.73, 7.78, 43.81], [1.81, 7.33, 43.79], [0.22, 0.65, 43.67], [3.9, 4.73, 42.14], [-1.71, 3.44, 42.12], [0.21, 4.99, 42.07], [-0.08, 9.94, 41.9], [1.98, 3.36, 41.85], [1.98, 8.8, 41.85], [4.03, 7.65, 41.79], [-3.93, 7.16, 41.63], [-2.01, 8.71, 41.57], [0.06, 1.99, 41.55], [3.74, 6.08, 40.03], [-5.54, 4.83, 39.89], [-1.99, 4.37, 39.88], [1.69, 7.39, 39.88], [0.06, 5.71, 39.75], [0.05, 0.42, 39.75], [-1.57, 7.39, 39.63], [2.11, 4.38, 39.62], [5.65, 4.82, 39.6], [-3.62, 6.08, 39.47], [0.06, 1.99, 37.95], [2.13, 8.72, 37.93], [4.05, 7.16, 37.87], [-3.91, 7.64, 37.71], [-1.86, 8.79, 37.65], [-1.86, 3.36, 37.65], [0.19, 9.94, 37.6], [-0.09, 4.99, 37.43], [1.83, 3.44, 37.38], [-3.78, 4.73, 37.36], [-0.07, 0.67, 35.82], [-1.7, 7.36, 35.69], [1.9, 7.86, 35.6], [5.55, 4.82, 35.73], [3.93, 6.47, 35.46], [-3.77, 6.27, 35.59], [2.3, 4.83, 35.61], [-1.73, 2.46, 35.4], [1.87, 1.94, 35.43], [0.26, 6.14, 35.36], [-3.75, 4.54, 33.69], [-1.7, 8.97, 33.8], [0.35, 10.21, 33.8], [-0.07, 4.53, 33.56], [1.96, 8.63, 33.31], [2.08, 3.5, 33.61], [-3.58, 7.7, 33.46], [2.68, 6.31, 33.14], [-1.9, 3.23, 33.18], [-0.09, 7.41, 33.21], [-4.03, 6.17, 31.8], [1.99, 4.59, 31.0], [5.81, 4.33, 31.08], [1.61, 1.71, 32.35], [-0.02, 0.42, 31.6], [0.11, 5.85, 31.56], [5.64, 6.37, 32.91], [-5.73, 4.63, 31.05], [-2.0, 4.94, 31.0], [3.98, 5.78, 31.35]], "relaxed_positions_A": [[-3.83, 6.79, 8.44], [-1.91, 5.45, 8.44], [-1.91, 9.51, 10.34], [3.85, 2.72, 10.34], [-3.84, 6.79, 12.25], [-1.92, 5.44, 12.25], [-1.92, 9.5, 14.17], [-3.84, 8.15, 14.17], [-3.84, 6.79, 16.09], [-1.92, 5.43, 16.09], [5.76, 4.07, 18.01], [3.84, 2.72, 18.01], [-3.84, 6.79, 19.93], [-1.92, 5.43, 19.93], [-1.92, 9.5, 21.85], [-3.84, 8.15, 21.85], [-3.84, 6.79, 23.77], [-1.92, 5.43, 23.77], [5.77, 4.09, 25.73], [3.84, 2.75, 25.63], [-3.86, 6.78, 27.47], [-1.92, 5.49, 27.57], [-1.87, 9.2, 29.5], [-3.84, 8.0, 29.41], [-3.83, 7.65, 7.23], [-1.91, 4.58, 7.22], [0.01, 1.35, 8.44], [-5.75, 5.45, 8.44], [1.93, 4.08, 10.34], [0.01, 2.72, 10.34], [0.0, 1.36, 12.25], [-5.76, 5.44, 12.25], [1.92, 4.07, 14.17], [0.0, 2.72, 14.17], [0.0, 1.36, 16.09], [-5.76, 5.43, 16.09], [1.92, 4.07, 18.01], [0.0, 2.72, 18.01], [0.0, 1.36, 19.93], [-5.76, 5.43, 19.93], [1.92, 4.07, 21.85], [0.0, 2.72, 21.85], [0.0, 1.36, 23.77], [-5.76, 5.43, 23.77], [1.92, 4.07, 25.7], [-0.0, 2.71, 25.69], [-0.04, 1.38, 27.63], [-5.78, 5.47, 27.65], [1.9, 3.86, 29.48], [-0.14, 2.73, 29.57], [0.01, 2.22, 7.23], [-5.75, 4.58, 7.22], [0.01, 6.79, 8.44], [1.93, 5.45, 8.44], [-5.75, 4.08, 10.34], [0.01, 8.15, 10.34], [0.0, 6.79, 12.25], [1.92, 5.44, 12.25], [1.92, 9.5, 14.17], [0.0, 8.15, 14.17], [0.0, 6.79, 16.09], [1.92, 5.43, 16.09], [-5.76, 4.07, 18.01], [0.0, 8.15, 18.01], [0.0, 6.79, 19.93], [1.92, 5.43, 19.93], [1.92, 9.5, 21.85], [0.0, 8.15, 21.85], [0.0, 6.79, 23.77], [1.92, 5.43, 23.77], [-5.77, 4.08, 25.72], [0.01, 8.16, 25.65], [0.04, 6.76, 27.51], [1.94, 5.4, 27.66], [1.96, 9.42, 29.49], [0.11, 8.03, 29.43], [0.01, 7.65, 7.23], [1.93, 4.58, 7.22], [3.85, 6.79, 8.44], [5.77, 5.45, 8.44], [-1.91, 4.08, 10.34], [-3.83, 2.72, 10.34], [3.84, 6.79, 12.25], [5.76, 5.44, 12.25], [-1.92, 4.07, 14.17], [3.84, 8.15, 14.17], [3.84, 6.79, 16.09], [5.76, 5.43, 16.09], [-1.92, 4.07, 18.01], [-3.84, 2.72, 18.01], [3.84, 6.79, 19.93], [5.76, 5.43, 19.93], [-1.92, 4.07, 21.85], [-3.84, 2.72, 21.85], [3.84, 6.79, 23.77], [5.76, 5.43, 23.77], [-1.92, 4.06, 25.7], [3.84, 8.14, 25.71], [3.86, 6.77, 27.63], [5.77, 5.39, 27.72], [-1.97, 4.15, 29.49], [-3.79, 2.74, 29.53], [3.85, 7.65, 7.23], [5.77, 4.58, 7.22], [-3.79, 4.66, 50.38], [-1.61, 9.01, 50.4], [0.18, 10.46, 50.33], [-0.05, 4.28, 50.2], [2.01, 8.8, 50.12], [2.01, 3.53, 50.12], [-3.62, 7.95, 50.21], [3.69, 7.15, 49.89], [-2.08, 3.27, 49.91], [-0.05, 7.55, 49.8], [-3.88, 6.16, 48.59], [2.14, 4.85, 48.28], [5.74, 4.41, 48.27], [1.75, 2.05, 48.39], [0.1, 0.38, 48.12], [0.02, 5.87, 48.19], [-1.59, 1.99, 47.97], [-5.55, 4.41, 48.03], [-2.05, 4.82, 48.04], [4.06, 6.12, 47.83], [0.07, 7.44, 46.35], [2.13, 3.29, 46.31], [-3.63, 7.16, 46.31], [3.76, 7.67, 46.08], [-1.88, 3.42, 46.05], [-1.85, 8.8, 46.07], [0.19, 4.53, 46.02], [-0.09, 10.45, 45.82], [1.83, 8.91, 45.78], [3.88, 4.72, 45.74], [-0.09, 6.1, 44.24], [-1.69, 1.93, 44.12], [1.85, 2.38, 44.1], [-2.14, 4.79, 44.09], [-3.78, 6.47, 43.97], [3.91, 6.34, 43.97], [-5.41, 4.8, 43.85], [-1.73, 7.8, 43.84], [1.82, 7.36, 43.82], [0.22, 0.68, 43.69], [3.9, 4.76, 42.16], [-1.71, 3.47, 42.15], [0.22, 5.02, 42.09], [-0.07, 9.97, 41.93], [1.99, 3.39, 41.87], [1.99, 8.83, 41.87], [4.04, 7.68, 41.82], [-3.92, 7.19, 41.65], [-2.0, 8.74, 41.6], [0.07, 2.02, 41.58], [3.74, 6.11, 40.05], [-5.53, 4.86, 39.92], [-1.99, 4.4, 39.91], [1.7, 7.42, 39.9], [0.06, 5.74, 39.77], [0.05, 0.45, 39.78], [-1.57, 7.42, 39.65], [2.11, 4.41, 39.65], [5.66, 4.85, 39.63], [-3.62, 6.11, 39.5], [0.06, 2.02, 37.97], [2.14, 8.75, 37.96], [4.05, 7.19, 37.9], [-3.91, 7.67, 37.74], [-1.86, 8.82, 37.68], [-1.86, 3.39, 37.68], [0.19, 9.97, 37.63], [-0.08, 5.02, 37.45], [1.83, 3.47, 37.4], [-3.78, 4.76, 37.38], [-0.08, 0.7, 35.83], [-1.7, 7.39, 35.72], [1.89, 7.87, 35.65], [5.54, 4.85, 35.76], [3.93, 6.5, 35.47], [-3.77, 6.31, 35.59], [2.3, 4.85, 35.61], [-1.73, 2.49, 35.44], [1.87, 1.97, 35.45], [0.26, 6.16, 35.35], [-3.73, 4.57, 33.73], [-1.7, 9.0, 33.8], [0.34, 10.23, 33.84], [-0.07, 4.54, 33.57], [1.94, 8.67, 33.36], [2.1, 3.52, 33.59], [-3.57, 7.7, 33.48], [2.69, 6.37, 33.13], [-1.9, 3.24, 33.2], [-0.11, 7.44, 33.22], [-4.03, 6.17, 31.81], [1.97, 4.6, 31.02], [5.82, 4.33, 31.12], [1.6, 1.7, 32.38], [-0.02, 0.42, 31.59], [0.1, 5.89, 31.56], [5.64, 6.38, 32.92], [-5.72, 4.63, 31.07], [-1.99, 4.94, 31.02], [3.99, 5.79, 31.33]], "largest_force_eV_per_A": 0.024}, "notes_on_the_results": {"warnings": ["Alone, the slab of Si has states deep in its gap, as a face that isn't fully reconstructed does. Its bare levels, the dipole and the work may therefore be far from a real surface's, and so may the line-up where the crystals hardly bond.", "In the slab of La₂O₃, the elements' potentials have shifted from the bulk's by amounts that differ by 0.27 eV, and their mean places its edges.", "The joined cell has rearranged, moving an atom of O in La₂O₃ by 2.0 Å, and another search could end elsewhere."]}, "run_times": ["structure search with the learned potential PET-MAD and D3 (204 atoms): 380 s on 16 vCPUs (Intel Xeon).", "r²SCAN+rVV10 potentials and edges of a bulk crystal in our DFT code, 2 runs (2 to 40 atoms): 5 to 14 s each on 16 vCPUs (AMD EPYC, Intel Xeon).", "HSE06 band edges of a bulk crystal in our DFT code (2 atoms): 6 s on 16 vCPUs (Intel Xeon).", "HSE06 band edges of a bulk crystal in our DFT code (40 atoms): 18 s on 60 vCPUs (AMD EPYC).", "r²SCAN+rVV10 relaxation of a slab in our DFT code, 5 runs (100 to 204 atoms): 96 to 1,299 s each on 16 vCPUs (AMD EPYC).", "r²SCAN+rVV10 single point of a slab in our DFT code, 2 runs (204 atoms): 243 to 295 s each on 60 vCPUs (Intel Xeon).", "r²SCAN+rVV10 single point of a slab in our DFT code, 3 runs (100 to 104 atoms): 62 to 228 s each on 16 vCPUs (AMD EPYC)."]}